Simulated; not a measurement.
{"step": "SiCl2N(CH3)2* → N(CH3)2* + SiCl2*", "face": "CoSi₂(110)", "method": "r²SCAN+rVV10 single points in two plane-wave PAW programs, our DFT code and VASP 6.6.1 (at 600 eV, mostly on its GW or hard potentials, with real-space projectors and from a rough start in RPBE), on a saddle and the minima on its two sides, as rev-vdW-DF2 made them from a learned potential's path. They share the slab of 90 atoms, the k-mesh and the smearing. Both values are without spin, so that they can be compared. rev-vdW-DF2 found no moment at the saddle, though r²SCAN may have a lower, magnetic state. The minima needn't be the lowest states of the reactants and products, and a star marks what is adsorbed. This tests the programs, and says nothing of the functional's own error.", "bonded": {"before": "N to 1 Si; Si to 1 Co and 1 Si", "top": "N to 1 Si; Si to 1 Co and 1 Si", "after": "N to 2 Si; Si to 1 Co and 1 Si"}, "top_above_the_minimum_before_it_eV": {"our DFT code": 0.357, "VASP": 0.352, "difference": "0.005 eV, 1.4% of their mean size"}, "top_above_the_minimum_after_it_eV": {"our DFT code": 0.83, "VASP": 0.832, "difference": "0.002 eV, 0.2% of their mean size"}, "run_times": ["r²SCAN+rVV10 single point on a slab in our DFT code, with a search for lower electronic states, 3 runs (102 atoms): 165 to 676 s each on 16 vCPUs (AMD EPYC, Intel Xeon)."]}